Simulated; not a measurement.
{"subject": "a clean grain boundary", "material": "RuAl (CsCl type)", "boundary": "Σ59 (7-13)[11-2] symmetric tilt boundary", "method": "Plane-wave PAW DFT in our DFT code, at 0 K, without vibrations or spin–orbit coupling. The cell is a periodic bicrystal of 120 atoms, with two equivalent boundaries about 12 Å apart. r²SCAN relaxed its atoms (to 0.01 eV/Å, from a shaken start in place of the program's test for saddles) and its third vector, with the other two held at r²SCAN's bulk lattice. The boundary's energy is the bicrystal's excess over the perfect crystal, on the same k-points in the plane. The work of separation is the energy to part one boundary into two faces in the same repeat, so it has no plastic work and no larger reconstruction. The faces are as the cut leaves them, and may keep part of the boundary. r²SCAN relaxed the faces on a coarser mesh, and their energy is on the bicrystal's. The values in PBEsol and RPBE are single points on r²SCAN's structures, scaled evenly to each method's own bulk volume. The bicrystal's mesh has 48 k-points, a Gaussian smearing of 0.15 eV is extrapolated to none, and the smooth cutoff's middle is 450 eV in r²SCAN, 450 eV in PBEsol and 450 eV in RPBE. The search for lower electronic states was on for these energies.", "search": "Potentials only proposed the structures. 2,200 trials, many with annealing, varied the grains' slide and the boundary's number of atoms, in repeats of up to 2 coincidence cells, at the crystal's own composition. Most ran on the learned potential NEP89, and the learned potential PET-MAD ranked the best. The first two searches, which were independent, ended on the same energy. r²SCAN relaxed 5 candidates, and this is the lowest that ended soundly, or the simplest within 0.003 J/m² plus 0.7% of it. The cut is the weakest that the potential found among 111 flat and wavy ones, with the two weakest compared in r²SCAN.", "lab_check": "Our energies of conducting compounds' boundaries have no lab check, as we found no usable measurement.", "our_tests": "These are of samples from all our crystals. Of 62 boundaries searched again, about three times as long and from other seeds, 4 fell by 3 to 5% in energy and no other by over 1%. In 30, grains 1.7 times as thick changed the energy by 1.3% on average (at most 6.5%), and the excess volume by 0.03 Å (10% of its mean). Relaxing 13 again, with no symmetry and the program's own tolerances and test for saddles, left 12 within 0.5%, while one grain of the other transformed. On six, VASP's r²SCAN was within 3% of our DFT code's in the work of separation, and in the energy within 4%, or 0.003 J/m² for a twin of 0.02.", "doubts": ["Its work of separation is an upper bound, as a larger repeat or a further search may find a weaker cut.", "Some of these results are doubtful; see the notes after them."], "geometry": {"relation": "The upper grain is the lower one turned by 180° about the boundary's normal.", "disorientation_deg": 46.0, "lower_grain's_directions": {"x": "[11-2]", "y": "[-1 17 8]"}, "r²SCAN_lattice_constants_A": [2.983, 2.983, 2.983], "in_series": ["symmetric tilt about [11-2], at 85.1° (the tilt angle, which is 0° on (1-10))"]}, "boundary_energy_J_m2": {"r²SCAN": 1.746, "PBEsol": 1.749, "RPBE": 1.557}, "work_of_separation_J_m2": {"r²SCAN": 3.61, "PBEsol": 3.92, "RPBE": 3.11}, "agreement": "The methods agree on the sign of the boundary's energy, and span 11% of r²SCAN's value. The methods agree on the sign of the work of separation, and span 22% of r²SCAN's value.", "r²SCAN_form": {"about": "A bond joins unlike atoms within 3.23 Å, so any between like atoms go uncounted. An atom is disturbed if its nearest shells, of twelve or more atoms, lie, as a root mean square, over a tenth of the shortest bond from their places in either grain. A hole's radius is the distance from its middle to the nearest nucleus. Counts are for one boundary.", "excess_volume_A3_per_A2": 0.31, "repeat_in_coincidence_cells": 1, "repeat's_area_A2": 68.4, "the_boundary's_plane_is": "no mirror or glide plane", "disturbed_atoms_per_nm2": 38.0, "net_bonds_missing_per_nm2": 11.7, "bonds_cut_in_separation_per_nm2": 32.2, "shortest_distances_A": {"bicrystal": {"Al–Al": 2.55, "Al–Ru": 2.38, "Ru–Ru": 2.3}, "bulk": {"Al–Al": 2.98, "Al–Ru": 2.58, "Ru–Ru": 2.98}}, "roomiest_hole's_radius_A": {"bicrystal": 2.2, "bulk": 1.67}}, "r²SCAN_sites": {"about": "The 12 most disturbed of the boundary's unlike sites, and then the bulk's.", "columns": ["element", "height_over_the_boundary_A", "in_each_repeat", "bonds", "shortest_bond_A", "mean_bond_A", "voronoi_volume_A3", "moment_muB"], "rows": [["Ru", -0.15, 1, 6, 2.5, 2.56, 13.5, 0.31], ["Al", -0.22, 1, 6, 2.38, 2.43, 12.1, 0.0], ["Al", -0.24, 1, 7, 2.49, 2.59, 14.3, 0.0], ["Al", -0.45, 1, 9, 2.62, 2.7, 14.9, 0.0], ["Ru", -0.3, 1, 10, 2.48, 2.8, 15.6, 0.0], ["Ru", -0.22, 1, 8, 2.43, 2.66, 14.8, 0.05], ["Al", 1.06, 1, 6, 2.43, 2.57, 14.2, 0.0], ["Ru", 1.18, 1, 7, 2.48, 2.68, 14.2, 0.2], ["Ru", 0.84, 1, 6, 2.53, 2.64, 13.8, 0.04], ["Ru", -1.44, 1, 6, 2.53, 2.62, 13.5, 0.03], ["Al", -1.51, 1, 6, 2.45, 2.57, 14.1, 0.0], ["Al", 1.25, 1, 7, 2.46, 2.6, 14.5, 0.0], ["Ru", "bulk", null, 8, 2.58, 2.58, 13.3, 0.0], ["Al", "bulk", null, 8, 2.58, 2.58, 13.3, 0.0]]}, "r²SCAN_other_forms": [{"repeat_in_coincidence_cells": 1, "boundary_energy_J_m2": 1.766, "excess_volume_A3_per_A2": 0.3}, {"repeat_in_coincidence_cells": 2, "boundary_energy_J_m2": 1.764, "excess_volume_A3_per_A2": 0.34}], "r²SCAN_structure": {"about": "The relaxed bicrystal, in Cartesian Å. One boundary lies at z = 11.96, and the other at about 0.", "cell": [[7.307, 0.0, 0.0], [1.218, 9.354, 0.0], [0.0, 0.0, 23.924]], "atoms": ["Ru 4.82 6.76 0.84", "Al 7.22 0.95 1.06", "Ru 3.46 4.49 1.18", "Al 7.23 7.74 1.25", "Ru 2.36 1.58 1.39", "Ru 2.42 8.12 1.76", "Al 5.98 4.72 1.79", "Ru 1.29 5.41 1.91", "Al 4.87 2.20 2.13", "Al 4.82 8.89 2.38", "Ru 7.31 2.83 2.63", "Ru 6.04 0.10 3.01", "Al 3.59 6.19 3.03", "Al 2.40 3.39 3.29", "Ru 6.06 6.80 3.35", "Al 1.18 0.73 3.59", "Ru 4.80 4.08 3.85", "Al 1.18 7.38 3.95", "Ru 3.60 1.36 4.17", "Al 7.28 4.75 4.32", "Ru 3.60 8.08 4.58", "Al 6.04 2.01 4.76", "Ru 2.35 5.33 5.00", "Al 6.04 8.66 5.16", "Ru 1.15 2.66 5.38", "Al 4.83 6.02 5.53", "Ru 8.47 9.31 5.73", "Al 3.59 3.25 5.95", "Ru 7.25 6.60 6.11", "Al 2.38 0.60 6.33", "Ru 6.06 3.94 6.47", "Al 2.36 7.27 6.72", "Ru 4.80 1.22 6.90", "Al 1.14 4.55 7.14", "Ru 4.80 7.87 7.29", "Al 7.23 1.88 7.50", "Ru 3.59 5.20 7.62", "Al 7.23 8.52 7.85", "Ru 2.38 2.48 8.15", "Al 6.01 5.81 8.28", "Ru 2.36 9.18 8.48", "Al 4.90 3.18 8.52", "Ru 1.10 6.46 8.87", "Al 3.55 0.32 9.03", "Ru 7.28 3.76 9.35", "Al 3.54 7.08 9.39", "Ru 5.95 1.09 9.63", "Al 2.38 4.55 9.71", "Ru 6.03 7.76 10.05", "Al 1.06 1.60 10.26", "Ru 4.78 4.92 10.35", "Al 1.18 8.33 10.45", "Ru 3.52 2.37 10.52", "Al 7.10 5.73 11.18", "Al 6.05 2.93 11.51", "Ru 3.51 9.09 11.66", "Al 4.82 0.34 11.72", "Ru 2.26 6.30 11.74", "Al 4.62 6.87 11.75", "Ru 1.25 3.68 11.81", "Ru 3.70 2.59 12.80", "Al 1.30 8.40 13.02", "Ru 5.06 4.87 13.15", "Al 1.29 1.62 13.21", "Ru 6.17 7.78 13.35", "Ru 6.10 1.24 13.72", "Al 2.54 4.63 13.75", "Ru 7.23 3.95 13.88", "Al 3.66 7.16 14.09", "Al 3.71 0.46 14.34", "Ru 1.22 6.52 14.60", "Ru 2.49 9.25 14.98", "Al 4.93 3.17 14.99", "Al 6.13 5.97 15.25", "Ru 2.47 2.56 15.31", "Al 7.35 8.62 15.55", "Ru 3.72 5.27 15.81", "Al 7.34 1.98 15.92", "Ru 4.92 7.99 16.13", "Al 1.25 4.61 16.29", "Ru 4.93 1.28 16.55", "Al 2.48 7.34 16.72", "Ru 6.17 4.02 16.96", "Al 2.49 0.69 17.13", "Ru 7.38 6.70 17.34", "Al 3.69 3.34 17.49", "Ru 0.05 0.04 17.69", "Al 4.94 6.10 17.91", "Ru 1.27 2.75 18.07", "Al 6.15 8.75 18.29", "Ru 2.47 5.41 18.43", "Al 6.17 2.09 18.68", "Ru 3.72 8.13 18.86", "Al 7.38 4.81 19.10", "Ru 3.73 1.48 19.25", "Al 1.30 7.48 19.47", "Ru 4.93 4.16 19.58", "Al 1.29 0.83 19.81", "Ru 6.14 6.87 20.11", "Al 2.51 3.55 20.24", "Ru 6.17 0.17 20.44", "Al 3.63 6.18 20.48", "Ru 7.43 2.89 20.83", "Al 4.97 9.03 20.99", "Ru 1.25 5.60 21.31", "Al 4.99 2.27 21.35", "Ru 2.57 8.26 21.59", "Al 6.14 4.81 21.67", "Ru 2.49 1.60 22.01", "Al 7.46 7.75 22.23", "Ru 3.75 4.44 22.32", "Al 7.35 1.02 22.41", "Ru 5.00 6.99 22.48", "Al 1.42 3.62 23.14", "Al 2.47 6.43 23.47", "Ru 5.02 0.27 23.63", "Al 3.70 9.02 23.68", "Ru 6.26 3.06 23.70", "Al 3.90 2.49 23.71", "Ru 7.28 5.67 23.78"]}, "notes_on_the_results": {"doubts": ["The grains are distorted even in their middles (an atom's neighbours lie up to 0.14 Å from their places), so the two boundaries interact. ", "Its other forms may differ from it only in their grains' thickness.", "In r²SCAN the bicrystal is spin-polarised.", "In r²SCAN, PBEsol and RPBE the cleaved cell is spin-polarised."]}, "run_times": ["search for the boundary's low forms, on the learned potential NEP89 (in LAMMPS) and the learned potential PET-MAD, 4 runs: 975 to 1,769 s each on 16 vCPUs (AMD EPYC).", "r²SCAN relaxation of the bulk, in our DFT code (2 atoms): 21 s on 16 vCPUs (AMD EPYC).", "r²SCAN relaxation of one form of the boundary, with single points of it and of the perfect crystal, in our DFT code, 3 runs (120 to 124 atoms): 544 to 764 s each on 16 vCPUs (AMD EPYC).", "r²SCAN relaxation of one form of the boundary, with single points of it and of the perfect crystal, in our DFT code, 2 runs (236 to 252 atoms): 683 to 734 s each on 32 vCPUs (AMD EPYC).", "r²SCAN single points of the bicrystal and the perfect crystal, in our DFT code, 3 runs (120 to 252 atoms): 850 to 4,710 s each on 32 vCPUs (AMD EPYC).", "search for the weakest cut, on the learned potential PET-MAD (120 atoms): 198 s on 16 vCPUs (AMD EPYC).", "r²SCAN relaxation and single point of the cleaved cell, in our DFT code, 2 runs (120 atoms): 2,593 to 3,844 s each on 32 vCPUs (AMD EPYC).", "PBEsol relaxation of the bulk, in our DFT code (2 atoms): 11 s on 16 vCPUs (AMD EPYC).", "PBEsol single points of the bicrystal and the perfect crystal, in our DFT code (120 atoms): 1,223 s on 16 vCPUs (AMD EPYC).", "PBEsol single point of the cleaved cell, in our DFT code (120 atoms): 623 s on 32 vCPUs (Intel Xeon).", "RPBE relaxation of the bulk, in our DFT code (2 atoms): 16 s on 16 vCPUs (AMD EPYC).", "RPBE single points of the bicrystal and the perfect crystal, in our DFT code (120 atoms): 487 s on 16 vCPUs (Intel Xeon).", "RPBE single point of the cleaved cell, in our DFT code (120 atoms): 731 s on 32 vCPUs (Intel Xeon)."]}